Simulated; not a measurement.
{"formula": "BaGaAsO", "space_group": "P6_3mc", "property": "orbital make-up of the electronic states", "method": {"name": "r²SCAN, with Löwdin's projections of the states", "program": "our DFT code", "known_error": "In our tests on 61 crystals, our DFT code and VASP agreed within 0.05 eV on a centre and 1 point on a share nine times in ten, but another choice of orbitals often changes a share by 10 to 60% of itself, and typically moves a centre by 0.1 eV, or by 0.3 for an early metal's d and 0.7 for a metal's p."}, "notes": ["Our DFT code projects the states on free atoms' orbitals, made orthogonal by Löwdin's method, and our own script averages over energy, so counts and shares are approximate.", "A shell's centre is the mean energy of the middle 80% of its filled states, over all its element's atoms, and its marks are the means around their 10% and 90% points. Its count includes its share of the bonds, so a formally empty shell has one too.", "Energies are from the valence-band top, and states are counted down to −12 eV, or −17 for Ba 5p, Ga 4s and As 4s. A shell may have gaps between its marks, so its centre is a mean and needn't be a level. Weight in a distant band can pull a mark far out, and the centre too.", "The shares of the highest filled and the lowest empty state are means over any states that are degenerate with them. Those within 0.3 eV can differ, since a flatter band nearby can outweigh that state.", "The rest of the states lies in shells that aren't named, such as most elements' outer s, or in no orbital, as between the atoms. Most metals' empty p shells aren't projected on, so their neighbours' counts and shares take in part of that weight.", "The empty d shell of Ba is projected on for the shares, and not for the counts.", "The d shell of Ba is wide enough to take in part of the neighbours' states, so its weight in the filled states can be too high.", "These states are calculated without spin–orbit coupling, which would split Ba 5p.", "The remaining notes are on the crystal's structure and ground state.", "The gap in r²SCAN is typically 20 to 30% too narrow, by our tests."], "caution": "Some of these results are doubtful; see the notes after them.", "values": {"filled_shells": {"Ba 5p": {"electrons_per_atom": 5.9, "centre_eV": -12.03, "lower_mark_eV": -12.4, "upper_mark_eV": -10.7}, "Ga 4s": {"electrons_per_atom": 0.9, "centre_eV": -6.14, "lower_mark_eV": -10.6, "upper_mark_eV": -3.2}, "Ga 4p": {"electrons_per_atom": 1.5, "centre_eV": -3.75, "lower_mark_eV": -10.0, "upper_mark_eV": -0.9}, "As 4s": {"electrons_per_atom": 1.6, "centre_eV": -9.9, "lower_mark_eV": -11.3, "upper_mark_eV": -5.9}, "As 4p": {"electrons_per_atom": 4.0, "centre_eV": -1.67, "lower_mark_eV": -4.7, "upper_mark_eV": -0.7}, "O 2p": {"electrons_per_atom": 5.1, "centre_eV": -2.84, "lower_mark_eV": -4.8, "upper_mark_eV": -1.3}}, "shares_within_0.3_eV_of_the_valence_band_top_percent": {"As 4p": 76, "Ga 4p": 15, "O 2p": 4, "Ba 5d": 2, "the rest": 2}, "shares_within_0.3_eV_of_the_conduction_band_bottom_percent": {"Ga 4s": 34, "As 4s": 23, "Ga 4p": 17, "As 4p": 12, "Ba 5d": 6, "O 2p": 1, "the rest": 6}, "shares_of_the_highest_filled_state_percent": {"As 4p": 79, "Ga 4p": 12, "O 2p": 6, "Ba 5d": 1, "the rest": 2}, "shares_of_the_lowest_empty_state_percent": {"Ga 4s": 39, "As 4s": 23, "Ga 4p": 19, "Ba 5d": 11, "As 4p": 4, "O 2p": 1, "the rest": 3}}, "structure": {"cell": {"a": 4.153, "c": 12.34}, "sites": [["Ba", "2b", "1/3", "2/3", 0], ["Ga", "2a", 0, 0, 0.222], ["As", "2b", "1/3", "2/3", 0.2901], ["O", "2a", 0, 0, 0.0718]], "relaxed_in": "r²SCAN", "starting_structure": "a guess, made by putting other elements into another crystal's structure, and relaxing or resizing it with learned potentials"}, "ground_state": {"method": "r²SCAN", "program": "our DFT code", "energy_above_hull_meV_per_atom": 0, "magnetic_order": "none"}, "notes_on_the_results": {"notes": ["What a shell has below the lowest energy that is counted, as in the 2s bands of N, O and F, is left out, so its count can be short. That limit may run through a band here, so the marks and centres of Ga 4p may depend on it.", "The highest energy at which Ba 5p holds most of the states is −11.60 eV, and the next band begins 0.55 eV above that."]}, "run_times": {"this_property": ["Our DFT code, r²SCAN single point with density of states, 2 runs (8 atoms, 147 k-points, 1,280-point k-mesh for the density of states): 9 to 14 s each on 16 vCPUs (AMD EPYC).", "Of these, the runs added for the analysis of the shells (methods run: r²SCAN) used 3.7 vCPU-minutes.", "Of these, the runs added for the analysis of the band edges (methods run: r²SCAN) used 2.4 vCPU-minutes.", "A calculation may also rest on runs that weren't added for it."]}}